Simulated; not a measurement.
{"material": "P-62m CaAgAs(0001) on Immm Sr₂PdO₃(001)", "family": "junctions of semiconductors and insulators", "design": {"substrate": "Sr2PdO3", "film": "CaAgAs", "fit": 1}, "method": "One abrupt interface between two stoichiometric slabs in vacuum, at 0 K, with the film strained to the substrate. Indices are on the axes of each space group's standard setting. Each crystal was relaxed beforehand in r²SCAN+rVV10 in VASP. The learned potential PET-MAD ranked its faces and endings, and with D3 chose the arrangement, and but for magnetic metals and some other magnets set the film's thinning and inner displacements and each slab's far face, which DFT holds as they are. r²SCAN+rVV10 in our DFT code (PAW, 480 eV, dipole correction) relaxed up to 6 Å on each side of the interface, and the same atoms of each slab alone, for up to three pairs of endings. The values are those of the pair with the highest work of separation less the cost of its two cuts, which is the potential's less what the bare slabs gain in DFT. Band edges are those of the unstrained bulk crystals in HSE06, plus any spin–orbit shift, lined up by the atoms' potentials in each slab's middle, and followed to the interface along any field there. The spin–orbit shifts of CaAgAs are HSE06's own, on that build. They're how far the whole zone's edges move, against the mean potential, when the coupling is turned on. The spin–orbit shifts of Sr₂PdO₃ are from r²SCAN in VASP.", "check_against_measurements": {"summary": "The valence offsets were compared with published measurements on 103 pairs, whatever face was measured, and the conduction offsets on 40, many of them derived from measured gaps. They were 0.91 and 0.93 eV off (root mean square). Half of the valence offsets were within 0.38 eV, but 19 missed by over 1 eV, and the worst by 3.9 eV. Sorted afterwards, those with a face that is said to be made neutral by a partly filled plane, or with a warning of a field, did no better than predicting no change, and those with a gap of over 6 eV were about 1.2 eV off. The work and the dipole are unchecked. About a fifth of the library was added after this comparison: most of its magnets, ordered alloys and semimetals, every crystal of over 24 atoms, and those with Pr, Nd or a noble gas.", "properties": {"valence offset": {"bar": "missed, with a mean error in a change of 0.92 eV, against a bar of 0.35 and 1.76 for predicting no change", "least_change_taken_as_resolved": "0.95 eV"}, "conduction offset": {"bar": "missed, with a mean error in a change of 0.70 eV, against a bar of 0.35 and 1.42 for predicting no change", "least_change_taken_as_resolved": "0.95 eV"}}}, "known_limit": "Our DFT code often warns that a k-mesh, which is shifted off Γ, lacks the crystal's symmetry. For 107 bulk crystals with that warning, the HSE06 gaps were within 0.1 eV of VASP's. Its effect on the slabs is untested.", "warnings": ["Nothing tests how far the two crystals would react in time, or whether this interface could be grown. Other faces, endings or oxygen contents can give very different values."], "caution": "Some of these results are doubtful; see the notes after them.", "substrate": {"formula": "Sr2PdO3", "space_group": "Immm", "lattice_lengths_A": [3.518, 3.992, 12.779], "face": "(001)", "cells_in_the_ending": 1, "outer_planes_before_relaxing": "SrO, PdO at 2.0 Å", "on_the_relaxed_bare_face": "each element's outermost atom lies at a depth of 0.0 Å for O, 0.2 Å for Sr and 2.0 Å for Pd", "hse06_gap_eV": 2.03, "r2scan_rvv10_gap_without_spin_orbit_coupling_eV": 0.57, "spin_orbit_coupling_included": true, "bare_ionisation_energy_eV": 3.9, "bare_electron_affinity_eV": 1.87}, "film": {"formula": "CaAgAs", "space_group": "P-62m", "lattice_lengths_A": [7.18, 7.18, 4.264], "face": "(0001)", "cells_in_the_ending": 2, "outer_planes_before_relaxing": "Ca₃As, Ag₆As₄ at 2.1 Å", "on_the_relaxed_bare_face": "each element's outermost atom lies at a depth of 0.0 Å for As, 0.4 Å for Ca and 2.3 Å for Ag", "note": "The lattice lengths are the unstrained crystal's, and the bare levels the strained film's.", "hse06_gap_eV": 0.06, "r2scan_rvv10_gap_without_spin_orbit_coupling_eV": 0.1, "spin_orbit_coupling_included": true, "bare_ionisation_energy_eV": 2.26, "bare_electron_affinity_eV": 2.2}, "fit": "2 cells of CaAgAs(0001) on 6 of Sr₂PdO₃(001), with [11-20] along [100], in 84.3 Å² and 252 atoms; the film is strained by −2.0% and −3.7% in the plane and +2.1% along its normal", "values": {"valence_offset_eV": 2.05, "conduction_offset_eV": 0.08, "work_of_separation_J_per_m2": 0.63, "shortest_distance_across_A": 2.27, "interface_dipole_eV": 0.4, "alignment": "a broken gap (type III), with the lower conduction edge in Sr₂PdO₃ and the higher valence edge in CaAgAs"}, "standard_errors": {"valence_offset_eV": 0.2, "conduction_offset_eV": 0.2, "interface_dipole_eV": 0.2}, "definitions": {"valence_offset_eV": "The film's valence edge less the substrate's.", "conduction_offset_eV": "The film's conduction edge less the substrate's.", "work_of_separation_J_per_m2": "The energy to part the interface into two relaxed slabs, with the film still strained.", "shortest_distance_across_A": "The shortest distance between an atom of the substrate and one of the film.", "interface_dipole_eV": "How far joining raises the film's levels against the substrate's, from where a common vacuum level puts them.", "standard_errors": "Rough allowances for tied endings, a field in a slab, charge in r²SCAN's bands or a semimetal's gap on the k-mesh. They aren't statistical, and leave out the method's own error."}, "search": ["the learned potential PET-MAD, with D3's dispersion, relaxed 32 placings, and has a work of separation of 0.78 J/m² for this one", "Sr₂PdO₃ ends, before relaxing and in one cell of its face, in SrO, PdO at 2.0 Å", "CaAgAs(0001) is made neutral by a partly filled outer plane, and ends, before relaxing and in 2 cells of its face, in Ca₃As, Ag₆As₄ at 2.1 Å"], "other_endings": [], "bonding": "shortest distance across 2.27 Å (Ca–O, the film's atom first); contacts within 1.17 times their covalent radii and 0.7 Å of both atoms' shortest: Ca–O 3.6 per nm² at 2.27–2.31 Å, As–Sr 2.4 per nm² at 3.31 Å", "structure": {"cell_A": [[7.037, 0.0, 0.0], [0.0, 11.977, 0.0], [0.0, 0.0, 64.8]], "symbols": "O Sr Pd O Sr O O Sr Pd O Sr O O Sr Pd O Sr O O Sr Pd O Sr O O Sr Pd O Sr O O Sr Pd O Sr O O Sr Pd O Sr O O Sr Pd O Sr O O Sr Pd O Sr O O Sr Pd O Sr O O Sr Pd O Sr O O Sr Pd O Sr O O Sr Pd O Sr O O Sr Pd O Sr O O Sr Pd O Sr O O Sr Pd O Sr O O Sr Pd O Sr O O Sr Pd O Sr O O Sr Pd O Sr O O Sr Pd O Sr O O Sr Pd O Sr O O Sr Pd O Sr O O Sr Pd O Sr O O Sr Pd O Sr O Ca Ca As Ca Ag Ag Ag As As Ag Ag Ag As As Ca Ca Ca As Ca Ca Ca As Ag Ag Ag As As Ag Ag Ag As As Ca Ca Ca As Ca Ca Ca As Ag Ag Ag As As Ag Ag Ag As As Ca Ca Ca As Ca Ca Ca As Ag Ag Ag As As Ag Ag Ag As As Ca Ca Ca As Ca Ca Ca As Ag Ag Ag As As Ag Ag Ag As As Ca Ca Ca As Ca Ca Ca As Ag Ag Ag As As Ag Ag Ag As As Ca Ca Ca As", "substrate_atoms": 144, "positions_from_the_learned_potential_A": [[1.76, 2.0, 6.54], [3.52, 11.98, 6.68], [1.76, 1.99, 8.58], [1.75, 3.99, 8.5], [7.03, 3.99, 10.45], [1.76, 1.99, 10.63], [0.0, 3.99, 12.91], [1.76, 2.0, 13.08], [0.0, 3.99, 14.96], [0.0, 2.0, 14.96], [1.76, 2.0, 16.84], [0.0, 3.99, 17.01], [1.76, 2.0, 19.3], [3.52, 0.0, 19.47], [1.76, 2.0, 21.35], [1.76, 3.99, 21.35], [0.0, 3.99, 23.23], [1.76, 2.0, 23.4], [7.02, 0.13, 25.82], [1.74, 2.0, 25.91], [7.01, 0.02, 27.88], [6.9, 2.0, 28.25], [1.7, 2.02, 29.89], [3.51, 11.9, 29.8], [1.76, 5.99, 6.54], [3.52, 3.99, 6.68], [1.76, 5.99, 8.58], [1.75, 7.98, 8.5], [7.03, 7.98, 10.45], [1.76, 5.99, 10.63], [0.0, 7.98, 12.91], [1.76, 5.99, 13.08], [0.0, 7.98, 14.96], [0.0, 5.99, 14.96], [1.76, 5.99, 16.84], [0.0, 7.98, 17.01], [1.76, 5.99, 19.3], [3.52, 3.99, 19.47], [1.76, 5.99, 21.35], [1.76, 7.98, 21.35], [0.0, 7.98, 23.23], [1.76, 5.99, 23.4], [7.02, 3.87, 25.82], [1.8, 5.97, 25.82], [7.01, 3.97, 27.88], [0.12, 5.97, 27.65], [1.83, 6.07, 29.49], [3.51, 4.07, 29.8], [1.76, 9.98, 6.54], [3.52, 7.98, 6.68], [1.76, 9.98, 8.58], [1.75, 11.98, 8.5], [7.03, 11.98, 10.45], [1.76, 9.98, 10.63], [0.0, 11.98, 12.91], [1.76, 9.98, 13.08], [0.0, 11.98, 14.96], [0.0, 9.98, 14.96], [1.76, 9.98, 16.84], [0.0, 11.98, 17.01], [1.76, 9.98, 19.3], [3.52, 7.98, 19.47], [1.76, 9.98, 21.35], [1.76, 11.98, 21.35], [0.0, 11.98, 23.23], [1.76, 9.98, 23.4], [0.01, 7.99, 25.58], [1.79, 10.0, 25.82], [6.98, 7.99, 27.61], [0.11, 10.01, 27.64], [1.81, 9.91, 29.49], [3.69, 7.98, 29.84], [5.28, 2.0, 6.54], [7.03, 11.98, 6.68], [5.28, 1.99, 8.58], [5.27, 3.99, 8.5], [3.52, 3.99, 10.45], [5.28, 1.99, 10.63], [3.52, 3.99, 12.91], [5.28, 2.0, 13.08], [3.52, 3.99, 14.96], [3.52, 2.0, 14.96], [5.28, 2.0, 16.84], [3.52, 3.99, 17.01], [5.28, 2.0, 19.3], [7.04, 0.0, 19.47], [5.28, 2.0, 21.35], [5.28, 3.99, 21.35], [3.52, 3.99, 23.23], [5.28, 2.0, 23.4], [3.51, 0.08, 25.7], [5.25, 2.0, 25.91], [3.52, 0.03, 27.77], [3.29, 2.0, 28.03], [5.07, 1.99, 29.84], [7.02, 11.72, 30.05], [5.28, 5.99, 6.54], [7.03, 3.99, 6.68], [5.28, 5.99, 8.58], [5.27, 7.98, 8.5], [3.52, 7.98, 10.45], [5.28, 5.99, 10.63], [3.52, 7.98, 12.91], [5.28, 5.99, 13.08], [3.52, 7.98, 14.96], [3.52, 5.99, 14.96], [5.28, 5.99, 16.84], [3.52, 7.98, 17.01], [5.28, 5.99, 19.3], [7.04, 3.99, 19.47], [5.28, 5.99, 21.35], [5.28, 7.98, 21.35], [3.52, 7.98, 23.23], [5.28, 5.99, 23.4], [3.51, 3.92, 25.7], [5.33, 5.96, 25.81], [3.52, 3.96, 27.76], [3.58, 5.98, 27.64], [5.29, 6.01, 29.41], [7.04, 4.25, 30.05], [5.28, 9.98, 6.54], [7.03, 7.98, 6.68], [5.28, 9.98, 8.58], [5.27, 11.98, 8.5], [3.52, 11.98, 10.45], [5.28, 9.98, 10.63], [3.52, 11.98, 12.91], [5.28, 9.98, 13.08], [3.52, 11.98, 14.96], [3.52, 9.98, 14.96], [5.28, 9.98, 16.84], [3.52, 11.98, 17.01], [5.28, 9.98, 19.3], [7.04, 7.98, 19.47], [5.28, 9.98, 21.35], [5.28, 11.98, 21.35], [3.52, 11.98, 23.23], [5.28, 9.98, 23.4], [3.53, 7.98, 25.69], [5.32, 10.02, 25.81], [3.6, 7.99, 27.71], [3.57, 9.99, 27.63], [5.28, 9.97, 29.4], [6.94, 7.99, 29.6], [0.39, 2.0, 57.83], [3.39, 11.41, 57.82], [4.55, 2.0, 58.26], [3.39, 4.58, 57.81], [2.97, 2.0, 55.9], [5.55, 0.51, 55.88], [2.08, 9.42, 55.8], [4.73, 9.93, 55.86], [1.17, 11.92, 55.97], [6.5, 7.99, 55.86], [2.07, 6.56, 55.79], [5.55, 3.49, 55.89], [1.17, 4.05, 55.97], [4.73, 6.05, 55.86], [0.63, 2.0, 53.74], [6.72, 10.51, 53.73], [3.23, 11.47, 53.72], [4.73, 2.0, 53.71], [4.12, 7.99, 53.69], [3.24, 4.51, 53.71], [6.72, 5.47, 53.73], [1.16, 7.99, 53.73], [2.99, 1.98, 51.55], [5.55, 0.54, 51.55], [2.06, 9.47, 51.55], [4.7, 9.98, 51.55], [1.18, 0.01, 51.55], [6.5, 7.97, 51.55], [2.03, 6.52, 51.55], [5.58, 3.49, 51.55], [1.19, 3.99, 51.55], [4.69, 6.0, 51.55], [0.61, 1.99, 49.37], [6.73, 10.5, 49.37], [3.23, 11.47, 49.37], [4.71, 2.01, 49.37], [4.13, 7.98, 49.37], [3.21, 4.51, 49.37], [6.74, 5.48, 49.37], [1.19, 8.0, 49.37], [2.99, 1.98, 47.19], [5.55, 0.54, 47.2], [2.06, 9.47, 47.2], [4.7, 9.98, 47.2], [1.18, 0.01, 47.2], [6.5, 7.97, 47.19], [2.03, 6.52, 47.2], [5.58, 3.49, 47.2], [1.19, 3.99, 47.2], [4.69, 6.0, 47.2], [0.61, 1.99, 45.02], [6.73, 10.5, 45.02], [3.23, 11.47, 45.02], [4.71, 2.01, 45.02], [4.13, 7.98, 45.02], [3.21, 4.51, 45.02], [6.74, 5.48, 45.02], [1.19, 8.0, 45.02], [2.99, 1.98, 42.84], [5.55, 0.54, 42.84], [2.06, 9.47, 42.84], [4.7, 9.98, 42.84], [1.18, 0.01, 42.84], [6.5, 7.97, 42.84], [2.03, 6.52, 42.84], [5.58, 3.49, 42.84], [1.19, 3.99, 42.84], [4.69, 6.0, 42.84], [0.61, 1.99, 40.66], [6.73, 10.5, 40.66], [3.23, 11.47, 40.66], [4.71, 2.01, 40.66], [4.13, 7.98, 40.66], [3.21, 4.51, 40.66], [6.74, 5.48, 40.66], [1.19, 8.0, 40.66], [2.99, 1.98, 38.48], [5.55, 0.54, 38.49], [2.06, 9.47, 38.48], [4.7, 9.98, 38.48], [1.18, 0.01, 38.48], [6.5, 7.97, 38.48], [2.03, 6.52, 38.49], [5.58, 3.49, 38.48], [1.19, 3.99, 38.48], [4.69, 6.0, 38.48], [0.6, 2.0, 36.36], [6.74, 10.49, 36.28], [3.21, 11.46, 36.29], [4.69, 2.0, 36.34], [4.13, 7.99, 36.24], [3.21, 4.52, 36.3], [6.75, 5.49, 36.28], [1.2, 7.99, 36.33], [3.02, 2.0, 34.11], [5.56, 0.59, 34.22], [2.02, 9.51, 34.08], [4.67, 10.07, 34.04], [1.22, 0.1, 34.21], [6.39, 7.99, 34.12], [2.02, 6.47, 34.1], [5.56, 3.41, 34.22], [1.22, 3.9, 34.22], [4.67, 5.91, 34.04], [6.91, 10.85, 32.12], [3.87, 7.99, 32.08], [6.92, 5.13, 32.12], [0.96, 7.99, 32.06]], "relaxed_positions_A": [[1.76, 2.0, 6.54], [3.52, 11.98, 6.68], [1.76, 1.99, 8.58], [1.75, 3.99, 8.5], [7.03, 3.99, 10.45], [1.76, 1.99, 10.63], [0.0, 3.99, 12.91], [1.76, 2.0, 13.08], [0.0, 3.99, 14.96], [0.0, 2.0, 14.96], [1.76, 2.0, 16.84], [0.0, 3.99, 17.01], [1.76, 2.0, 19.3], [3.52, 0.0, 19.47], [1.76, 2.0, 21.35], [1.76, 3.99, 21.35], [0.0, 3.99, 23.23], [1.76, 2.0, 23.4], [7.02, 0.12, 25.8], [1.74, 2.0, 25.9], [7.01, 0.02, 27.87], [6.83, 2.0, 28.21], [1.65, 2.0, 29.89], [3.5, 11.92, 29.78], [1.76, 5.99, 6.54], [3.52, 3.99, 6.68], [1.76, 5.99, 8.58], [1.75, 7.98, 8.5], [7.03, 7.98, 10.45], [1.76, 5.99, 10.63], [0.0, 7.98, 12.91], [1.76, 5.99, 13.08], [0.0, 7.98, 14.96], [0.0, 5.99, 14.96], [1.76, 5.99, 16.84], [0.0, 7.98, 17.01], [1.76, 5.99, 19.3], [3.52, 3.99, 19.47], [1.76, 5.99, 21.35], [1.76, 7.98, 21.35], [0.0, 7.98, 23.23], [1.76, 5.99, 23.4], [7.02, 3.88, 25.8], [1.79, 5.98, 25.83], [7.01, 3.97, 27.87], [0.1, 5.96, 27.65], [1.81, 6.06, 29.52], [3.51, 4.05, 29.78], [1.76, 9.98, 6.54], [3.52, 7.98, 6.68], [1.76, 9.98, 8.58], [1.75, 11.98, 8.5], [7.03, 11.98, 10.45], [1.76, 9.98, 10.63], [0.0, 11.98, 12.91], [1.76, 9.98, 13.08], [0.0, 11.98, 14.96], [0.0, 9.98, 14.96], [1.76, 9.98, 16.84], [0.0, 11.98, 17.01], [1.76, 9.98, 19.3], [3.52, 7.98, 19.47], [1.76, 9.98, 21.35], [1.76, 11.98, 21.35], [0.0, 11.98, 23.23], [1.76, 9.98, 23.4], [0.01, 7.99, 25.56], [1.78, 10.0, 25.83], [7.0, 7.99, 27.62], [0.09, 10.01, 27.65], [1.81, 9.91, 29.52], [3.68, 7.99, 29.83], [5.28, 2.0, 6.54], [7.03, 11.98, 6.68], [5.28, 1.99, 8.58], [5.27, 3.99, 8.5], [3.52, 3.99, 10.45], [5.28, 1.99, 10.63], [3.52, 3.99, 12.91], [5.28, 2.0, 13.08], [3.52, 3.99, 14.96], [3.52, 2.0, 14.96], [5.28, 2.0, 16.84], [3.52, 3.99, 17.01], [5.28, 2.0, 19.3], [7.04, 0.0, 19.47], [5.28, 2.0, 21.35], [5.28, 3.99, 21.35], [3.52, 3.99, 23.23], [5.28, 2.0, 23.4], [3.51, 0.07, 25.68], [5.25, 2.0, 25.91], [3.51, 0.03, 27.75], [3.24, 2.0, 28.0], [5.04, 2.0, 29.84], [7.02, 11.74, 30.04], [5.28, 5.99, 6.54], [7.03, 3.99, 6.68], [5.28, 5.99, 8.58], [5.27, 7.98, 8.5], [3.52, 7.98, 10.45], [5.28, 5.99, 10.63], [3.52, 7.98, 12.91], [5.28, 5.99, 13.08], [3.52, 7.98, 14.96], [3.52, 5.99, 14.96], [5.28, 5.99, 16.84], [3.52, 7.98, 17.01], [5.28, 5.99, 19.3], [7.04, 3.99, 19.47], [5.28, 5.99, 21.35], [5.28, 7.98, 21.35], [3.52, 7.98, 23.23], [5.28, 5.99, 23.4], [3.51, 3.92, 25.68], [5.32, 5.96, 25.81], [3.51, 3.96, 27.75], [3.56, 5.98, 27.64], [5.29, 6.0, 29.42], [7.02, 4.23, 30.04], [5.28, 9.98, 6.54], [7.03, 7.98, 6.68], [5.28, 9.98, 8.58], [5.27, 11.98, 8.5], [3.52, 11.98, 10.45], [5.28, 9.98, 10.63], [3.52, 11.98, 12.91], [5.28, 9.98, 13.08], [3.52, 11.98, 14.96], [3.52, 9.98, 14.96], [5.28, 9.98, 16.84], [3.52, 11.98, 17.01], [5.28, 9.98, 19.3], [7.04, 7.98, 19.47], [5.28, 9.98, 21.35], [5.28, 11.98, 21.35], [3.52, 11.98, 23.23], [5.28, 9.98, 23.4], [3.53, 7.99, 25.68], [5.32, 10.01, 25.81], [3.59, 7.99, 27.71], [3.56, 9.99, 27.64], [5.29, 9.97, 29.42], [6.99, 7.99, 29.59], [0.38, 2.0, 57.85], [3.38, 11.4, 57.83], [4.54, 2.0, 58.27], [3.38, 4.57, 57.82], [2.96, 2.0, 55.92], [5.54, 0.51, 55.9], [2.07, 9.42, 55.81], [4.72, 9.93, 55.88], [1.16, 11.92, 55.98], [6.49, 7.99, 55.88], [2.06, 6.56, 55.81], [5.54, 3.49, 55.9], [1.16, 4.05, 55.98], [4.72, 6.05, 55.88], [0.62, 2.0, 53.76], [6.71, 10.51, 53.74], [3.23, 11.47, 53.73], [4.72, 2.0, 53.73], [4.11, 7.99, 53.71], [3.23, 4.51, 53.73], [6.71, 5.47, 53.75], [1.16, 7.99, 53.74], [2.98, 1.98, 51.57], [5.54, 0.53, 51.57], [2.05, 9.47, 51.57], [4.69, 9.98, 51.57], [1.17, 0.01, 51.57], [6.5, 7.97, 51.57], [2.02, 6.52, 51.57], [5.57, 3.48, 51.57], [1.18, 3.99, 51.57], [4.68, 5.99, 51.57], [0.6, 1.99, 49.39], [6.72, 10.5, 49.39], [3.22, 11.47, 49.39], [4.7, 2.01, 49.39], [4.12, 7.98, 49.39], [3.2, 4.51, 49.39], [6.74, 5.48, 49.39], [1.18, 7.99, 49.39], [2.98, 1.98, 47.21], [5.54, 0.53, 47.21], [2.05, 9.47, 47.21], [4.69, 9.98, 47.21], [1.17, 0.01, 47.21], [6.5, 7.97, 47.21], [2.02, 6.52, 47.21], [5.57, 3.48, 47.21], [1.18, 3.99, 47.21], [4.68, 5.99, 47.21], [0.6, 1.99, 45.03], [6.72, 10.5, 45.03], [3.22, 11.47, 45.03], [4.7, 2.01, 45.03], [4.12, 7.98, 45.03], [3.2, 4.51, 45.03], [6.74, 5.48, 45.03], [1.18, 7.99, 45.03], [2.98, 1.98, 42.85], [5.54, 0.53, 42.86], [2.05, 9.47, 42.86], [4.69, 9.98, 42.86], [1.17, 0.01, 42.86], [6.5, 7.97, 42.85], [2.02, 6.52, 42.86], [5.57, 3.48, 42.86], [1.18, 3.99, 42.86], [4.68, 5.99, 42.86], [0.6, 1.99, 40.68], [6.72, 10.5, 40.68], [3.22, 11.47, 40.68], [4.7, 2.01, 40.68], [4.12, 7.98, 40.68], [3.2, 4.51, 40.68], [6.74, 5.48, 40.68], [1.18, 7.99, 40.68], [2.98, 1.98, 38.5], [5.54, 0.53, 38.5], [2.05, 9.47, 38.5], [4.69, 9.98, 38.5], [1.17, 0.01, 38.5], [6.5, 7.97, 38.5], [2.02, 6.52, 38.5], [5.57, 3.48, 38.5], [1.18, 3.99, 38.5], [4.68, 5.99, 38.5], [0.59, 2.0, 36.38], [6.74, 10.48, 36.32], [3.2, 11.46, 36.31], [4.69, 2.0, 36.35], [4.11, 7.99, 36.26], [3.2, 4.52, 36.32], [6.74, 5.5, 36.31], [1.19, 7.99, 36.33], [2.99, 2.0, 34.22], [5.57, 0.56, 34.3], [2.02, 9.52, 34.14], [4.67, 10.06, 34.03], [1.21, 0.1, 34.24], [6.4, 7.99, 34.14], [2.02, 6.46, 34.15], [5.57, 3.44, 34.29], [1.21, 3.91, 34.24], [4.67, 5.92, 34.03], [6.9, 10.84, 32.17], [3.86, 7.99, 32.1], [6.9, 5.14, 32.17], [0.97, 7.99, 32.08]], "largest_force_eV_per_A": 0.077}, "notes_on_the_results": {"warnings": ["CaAgAs's bare levels, and so the dipole, are those of its partly filled plane, and may be far from a real surface's. So may the line-up, where the crystals hardly bond.", "In r²SCAN's narrower gaps the two crystals' bands overlap, so charge that passes between them may make the offsets too small.", "The comparison with measurements had no search of the whole zone, and took every spin–orbit shift from r²SCAN, so it doesn't test how the edges of CaAgAs are found here."]}, "run_times": ["structure search with the learned potential PET-MAD and D3 (252 atoms): 565 s on 16 vCPUs (AMD EPYC).", "r²SCAN+rVV10 potentials and edges of a bulk crystal in our DFT code, 2 runs (6 to 9 atoms): 5 to 6 s each on 16 vCPUs (AMD EPYC).", "HSE06 band edges of a bulk crystal in our DFT code, 2 runs (6 to 9 atoms): 12 s each on 16 vCPUs (AMD EPYC).", "r²SCAN+rVV10 relaxation of a slab in our DFT code, 3 runs (108 to 252 atoms): 156 to 1,417 s each on 16 vCPUs (AMD EPYC).", "r²SCAN+rVV10 single point of a slab in our DFT code (252 atoms): 451 s on 60 vCPUs (Intel Xeon).", "r²SCAN+rVV10 single point of a slab in our DFT code, 2 runs (108 to 144 atoms): 123 to 147 s each on 16 vCPUs (AMD EPYC, Intel Xeon).", "HSE06 band edges of Sr₂PdO₃, at listed points and over the zone, in our DFT code (6 atoms): 10 s on 16 vCPUs (Intel Xeon).", "HSE06 band edges of CaAgAs, at listed points and over the zone, in our DFT code (9 atoms): 65 s on 16 vCPUs (Intel Xeon).", "HSE06 band edges of CaAgAs over the zone, without and with spin–orbit coupling, each started from r²SCAN, in our DFT code (9 atoms): 1,268 s on 16 vCPUs (Intel Xeon)."]}